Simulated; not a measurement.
{"material": "P-3m1 MgAl₂C₂(0001) on R-3m Sb₂Te₃(0001)", "family": "junctions of semiconductors and insulators", "design": {"substrate": "Sb2Te3", "film": "MgAl2C2", "fit": 1}, "method": "One abrupt interface between two stoichiometric slabs in vacuum, at 0 K, with the film strained to the substrate. Indices are on the axes of each space group's standard setting. Each crystal was relaxed beforehand in r²SCAN+rVV10 in VASP. The learned potential PET-MAD ranked its faces and endings, and with D3 chose the arrangement, and but for magnetic metals and some other magnets set the film's thinning and inner displacements and each slab's far face, which DFT holds as they are. r²SCAN+rVV10 in our DFT code (PAW, 480 eV, dipole correction) relaxed up to 6 Å on each side of the interface, and the same atoms of each slab alone, for up to three pairs of endings. The values are those of the pair with the highest work of separation less the cost of its two cuts, which is the potential's less what the bare slabs gain in DFT. Band edges are those of the unstrained bulk crystals in HSE06, plus any spin–orbit shift, lined up by the atoms' potentials in each slab's middle, and followed to the interface along any field there. The spin–orbit shifts of Sb₂Te₃ are HSE06's own, on that build. They're how far the whole zone's edges move, against the mean potential, when the coupling is turned on.", "check_against_measurements": {"summary": "The valence offsets were compared with published measurements on 103 pairs, whatever face was measured, and the conduction offsets on 40, many of them derived from measured gaps. They were 0.91 and 0.93 eV off (root mean square). Half of the valence offsets were within 0.38 eV, but 19 missed by over 1 eV, and the worst by 3.9 eV. Sorted afterwards, those with a face that is said to be made neutral by a partly filled plane, or with a warning of a field, did no better than predicting no change, and those with a gap of over 6 eV were about 1.2 eV off. The work and the dipole are unchecked. About a fifth of the library was added after this comparison: most of its magnets, ordered alloys and semimetals, every crystal of over 24 atoms, and those with Pr, Nd or a noble gas.", "properties": {"valence offset": {"bar": "missed, with a mean error in a change of 0.92 eV, against a bar of 0.35 and 1.76 for predicting no change", "least_change_taken_as_resolved": "0.95 eV"}, "conduction offset": {"bar": "missed, with a mean error in a change of 0.70 eV, against a bar of 0.35 and 1.42 for predicting no change", "least_change_taken_as_resolved": "0.95 eV"}}}, "known_limit": "Our DFT code often warns that a k-mesh, which is shifted off Γ, lacks the crystal's symmetry. For 107 bulk crystals with that warning, the HSE06 gaps were within 0.1 eV of VASP's. Its effect on the slabs is untested.", "warnings": ["Nothing tests how far the two crystals would react in time, or whether this interface could be grown. Other faces, endings or oxygen contents can give very different values."], "caution": "Some of these results are doubtful; see the notes after them.", "substrate": {"formula": "Sb2Te3", "space_group": "R-3m", "lattice_lengths_A": [4.282, 4.282, 31.137], "face": "(0001)", "cells_in_the_ending": 1, "outer_planes_before_relaxing": "Te, Sb at 1.7 Å", "on_the_relaxed_bare_face": "each element's outermost atom lies at a depth of 0.0 Å for Te and 1.7 Å for Sb", "hse06_gap_eV": null, "r2scan_rvv10_gap_without_spin_orbit_coupling_eV": 0.32, "spin_orbit_coupling_included": true, "bare_ionisation_energy_eV": null, "bare_electron_affinity_eV": null}, "film": {"formula": "MgAl2C2", "space_group": "P-3m1", "lattice_lengths_A": [3.366, 3.366, 5.76], "face": "(0001)", "cells_in_the_ending": 1, "outer_planes_before_relaxing": "Al, C at 0.5 Å, Mg at 2.0 Å", "on_the_relaxed_bare_face": "each element's outermost atom lies at a depth of 0.0 Å for Al, 0.5 Å for C and 2.0 Å for Mg", "note": "The lattice lengths are the unstrained crystal's, and the bare levels the strained film's.", "hse06_gap_eV": 2.5, "r2scan_rvv10_gap_without_spin_orbit_coupling_eV": 2.13, "spin_orbit_coupling_included": false, "bare_ionisation_energy_eV": 3.64, "bare_electron_affinity_eV": 1.14}, "fit": "7 cells of MgAl₂C₂(0001) on 4 of Sb₂Te₃(0001), with [41-50] along [1-210], in 63.5 Å² and 200 atoms; the film is strained by −3.8% and −3.8% in the plane and +1.7% along its normal", "values": {"valence_offset_eV": null, "conduction_offset_eV": null, "work_of_separation_J_per_m2": 0.47, "shortest_distance_across_A": 2.9, "interface_dipole_eV": null, "alignment": null}, "standard_errors": {"valence_offset_eV": null, "conduction_offset_eV": null, "interface_dipole_eV": null}, "definitions": {"valence_offset_eV": "The film's valence edge less the substrate's.", "conduction_offset_eV": "The film's conduction edge less the substrate's.", "work_of_separation_J_per_m2": "The energy to part the interface into two relaxed slabs, with the film still strained.", "shortest_distance_across_A": "The shortest distance between an atom of the substrate and one of the film.", "interface_dipole_eV": "How far joining raises the film's levels against the substrate's, from where a common vacuum level puts them.", "standard_errors": "Rough allowances for tied endings, a field in a slab, charge in r²SCAN's bands or a semimetal's gap on the k-mesh. They aren't statistical, and leave out the method's own error."}, "search": ["the learned potential PET-MAD, with D3's dispersion, relaxed 32 placings, and has a work of separation of 0.64 J/m² for this one", "Sb₂Te₃ ends, before relaxing and in one cell of its face, in Te, Sb at 1.7 Å", "MgAl₂C₂ ends, before relaxing and in one cell of its face, in Al, C at 0.5 Å, Mg at 2.0 Å"], "other_endings": [], "bonding": "shortest distance across 2.90 Å (Al–Te, the film's atom first); contacts within 1.17 times their covalent radii and 0.7 Å of both atoms' shortest: Al–Te 1.6 per nm² at 2.90 Å", "structure": {"cell_A": [[8.564, 0.0, 0.0], [-4.282, 7.417, 0.0], [0.0, 0.0, 67.2]], "symbols": "Te Sb Te Sb Te Te Sb Te Sb Te Te Sb Te Sb Te Te Sb Te Sb Te Te Sb Te Sb Te Te Sb Te Sb Te Te Sb Te Sb Te Te Sb Te Sb Te Te Sb Te Sb Te Te Sb Te Sb Te Te Sb Te Sb Te Te Sb Te Sb Te Al C Mg C Al Al C Mg C Al Al C Mg C Al Al C Mg C Al Al C Mg C Al Al C Mg C Al Al C Mg C Al Al C Mg C Al Al C Mg C Al Al C Mg C Al Al C Mg C Al Al C Mg C Al Al C Mg C Al Al C Mg C Al Al C Mg C Al Al C Mg C Al Al C Mg C Al Al C Mg C Al Al C Mg C Al Al C Mg C Al Al C Mg C Al Al C Mg C Al Al C Mg C Al Al C Mg C Al Al C Mg C Al Al C Mg C Al Al C Mg C Al Al C Mg C Al", "substrate_atoms": 60, "positions_from_the_learned_potential_A": [[0.0, 0.0, 7.29], [2.15, 1.24, 8.98], [0.0, 2.47, 10.96], [2.14, 3.71, 12.92], [2.14, 1.24, 14.63], [0.0, 2.47, 17.65], [0.0, 0.0, 19.36], [2.14, 1.24, 21.33], [-0.0, 2.47, 23.3], [2.14, 3.71, 25.0], [2.14, 1.24, 28.03], [0.0, 2.47, 29.73], [8.54, 0.02, 31.79], [2.17, 1.23, 33.67], [-0.01, 2.46, 35.3], [-2.14, 3.71, 7.29], [0.0, 4.95, 8.98], [-2.14, 6.18, 10.96], [-0.0, 7.42, 12.92], [-0.0, 4.94, 14.63], [-2.14, 6.18, 17.65], [-2.14, 3.71, 19.36], [-0.0, 4.94, 21.33], [-2.14, 6.18, 23.3], [-0.0, 7.42, 25.0], [0.0, 4.94, 28.03], [-2.14, 6.18, 29.73], [-2.11, 3.71, 31.79], [-0.04, 4.97, 33.66], [-2.18, 6.15, 35.48], [4.29, 0.0, 7.29], [6.43, 1.24, 8.98], [4.28, 2.47, 10.96], [6.42, 3.71, 12.92], [6.42, 1.24, 14.63], [4.28, 2.47, 17.65], [4.28, 0.0, 19.36], [6.42, 1.24, 21.33], [4.28, 2.47, 23.3], [6.42, 3.71, 25.0], [6.42, 1.24, 28.03], [4.28, 2.47, 29.73], [-0.01, 7.41, 31.71], [6.42, 1.19, 33.68], [4.22, 2.53, 35.48], [2.15, 3.71, 7.29], [4.29, 4.95, 8.98], [2.14, 6.18, 10.96], [4.28, 7.42, 12.92], [4.28, 4.94, 14.63], [2.14, 6.18, 17.65], [2.14, 3.71, 19.36], [4.28, 4.94, 21.33], [2.14, 6.18, 23.3], [4.28, 7.42, 25.0], [4.28, 4.94, 28.03], [2.14, 6.18, 29.73], [2.13, 3.69, 31.79], [4.25, 4.93, 33.7], [2.22, 6.17, 35.49], [4.24, 4.81, 59.91], [-2.49, 4.46, 59.42], [-3.11, 6.23, 57.86], [4.24, 4.81, 56.29], [-2.49, 4.46, 55.81], [4.24, 4.81, 54.04], [-2.49, 4.46, 53.55], [-3.1, 6.23, 51.99], [4.24, 4.81, 50.44], [-2.49, 4.46, 49.94], [4.24, 4.81, 48.18], [-2.49, 4.46, 47.69], [-3.1, 6.23, 46.13], [4.24, 4.81, 44.58], [-2.49, 4.46, 44.08], [4.24, 4.81, 42.3], [-2.5, 4.46, 41.85], [-3.11, 6.23, 40.22], [4.24, 4.82, 38.71], [-2.48, 4.48, 38.17], [1.18, 3.75, 59.91], [3.01, 3.4, 59.42], [2.4, 5.17, 57.86], [1.18, 3.75, 56.29], [3.01, 3.4, 55.81], [1.18, 3.75, 54.04], [3.01, 3.4, 53.55], [2.4, 5.17, 51.99], [1.18, 3.75, 50.44], [3.02, 3.4, 49.94], [1.18, 3.75, 48.18], [3.01, 3.4, 47.69], [2.4, 5.17, 46.13], [1.18, 3.75, 44.58], [3.02, 3.4, 44.08], [1.18, 3.75, 42.29], [3.01, 3.41, 41.85], [2.42, 5.16, 40.22], [1.19, 3.76, 38.7], [3.03, 3.38, 38.15], [3.62, 1.63, 59.91], [5.46, 1.28, 59.42], [4.85, 3.05, 57.86], [3.63, 1.63, 56.29], [5.46, 1.28, 55.81], [3.63, 1.64, 54.04], [5.46, 1.28, 53.55], [4.85, 3.05, 51.99], [3.63, 1.64, 50.44], [5.46, 1.28, 49.94], [3.63, 1.64, 48.18], [5.46, 1.28, 47.69], [4.85, 3.05, 46.13], [3.63, 1.64, 44.58], [5.46, 1.28, 44.08], [3.62, 1.64, 42.3], [5.46, 1.28, 41.86], [4.84, 3.06, 40.22], [3.61, 1.62, 38.79], [5.44, 1.29, 38.22], [6.68, 2.69, 59.91], [-0.04, 2.34, 59.42], [-0.66, 4.11, 57.86], [6.68, 2.69, 56.29], [-0.04, 2.34, 55.81], [6.69, 2.7, 54.04], [-0.04, 2.34, 53.55], [-0.66, 4.11, 51.99], [6.69, 2.69, 50.44], [-0.04, 2.34, 49.94], [6.69, 2.7, 48.18], [-0.04, 2.34, 47.69], [-0.66, 4.11, 46.13], [6.69, 2.69, 44.58], [-0.04, 2.34, 44.08], [6.68, 2.69, 42.3], [-0.05, 2.34, 41.83], [-0.66, 4.1, 40.22], [6.68, 2.7, 38.7], [-0.05, 2.34, 38.12], [0.57, 0.57, 59.91], [2.4, 0.22, 59.42], [1.79, 1.99, 57.86], [0.57, 0.57, 56.29], [2.4, 0.22, 55.81], [0.57, 0.58, 54.04], [2.4, 0.22, 53.55], [1.79, 1.99, 51.99], [0.57, 0.58, 50.44], [2.4, 0.22, 49.94], [0.57, 0.58, 48.18], [2.4, 0.22, 47.69], [1.79, 1.99, 46.13], [0.57, 0.58, 44.58], [2.4, 0.22, 44.08], [0.57, 0.58, 42.29], [2.4, 0.22, 41.86], [1.79, 2.0, 40.2], [0.56, 0.57, 38.7], [2.4, 0.19, 38.2], [-1.27, 5.87, 59.91], [0.57, 5.52, 59.42], [-0.05, 7.29, 57.86], [-1.27, 5.87, 56.29], [0.57, 5.52, 55.81], [-1.27, 5.87, 54.04], [0.57, 5.52, 53.55], [-0.04, 7.29, 51.99], [-1.27, 5.87, 50.44], [0.57, 5.52, 49.94], [-1.27, 5.87, 48.18], [0.57, 5.52, 47.69], [-0.04, 7.29, 46.13], [-1.27, 5.87, 44.58], [0.57, 5.52, 44.08], [-1.27, 5.87, 42.3], [0.57, 5.52, 41.87], [-0.05, 7.29, 40.25], [-1.25, 5.86, 38.81], [0.58, 5.54, 38.23], [1.79, 6.93, 59.91], [3.63, 6.58, 59.42], [7.29, 0.93, 57.86], [1.79, 6.93, 56.29], [3.63, 6.58, 55.81], [1.79, 6.93, 54.04], [3.63, 6.58, 53.55], [7.3, 0.93, 51.99], [1.79, 6.93, 50.44], [3.63, 6.58, 49.94], [1.79, 6.93, 48.18], [3.63, 6.58, 47.69], [7.3, 0.93, 46.13], [1.79, 6.93, 44.58], [3.63, 6.58, 44.08], [1.79, 6.93, 42.29], [3.63, 6.58, 41.85], [7.31, 0.93, 40.21], [1.78, 6.95, 38.81], [3.6, 6.58, 38.16]], "relaxed_positions_A": [[0.0, 0.0, 7.29], [2.15, 1.24, 8.98], [0.0, 2.47, 10.96], [2.14, 3.71, 12.92], [2.14, 1.24, 14.63], [0.0, 2.47, 17.65], [0.0, 0.0, 19.36], [2.14, 1.24, 21.33], [0.0, 2.47, 23.3], [2.14, 3.71, 25.0], [2.14, 1.24, 28.03], [0.0, 2.47, 29.73], [8.56, 0.02, 31.71], [2.17, 1.23, 33.66], [-0.02, 2.48, 35.32], [-2.14, 3.71, 7.29], [0.0, 4.95, 8.98], [-2.14, 6.18, 10.96], [0.0, 7.42, 12.92], [0.0, 4.94, 14.63], [-2.14, 6.18, 17.65], [-2.14, 3.71, 19.36], [0.0, 4.94, 21.33], [-2.14, 6.18, 23.3], [0.0, 7.42, 25.0], [0.0, 4.94, 28.03], [-2.14, 6.18, 29.73], [-2.12, 3.7, 31.71], [-0.01, 4.96, 33.62], [-2.16, 6.19, 35.4], [4.29, 0.0, 7.29], [6.43, 1.24, 8.98], [4.28, 2.47, 10.96], [6.42, 3.71, 12.92], [6.42, 1.24, 14.63], [4.28, 2.47, 17.65], [4.28, 0.0, 19.36], [6.42, 1.24, 21.33], [4.28, 2.47, 23.3], [6.42, 3.71, 25.0], [6.42, 1.24, 28.03], [4.28, 2.47, 29.73], [-0.01, 7.42, 31.72], [6.44, 1.21, 33.65], [4.24, 2.53, 35.42], [2.15, 3.71, 7.29], [4.29, 4.95, 8.98], [2.14, 6.18, 10.96], [4.28, 7.42, 12.92], [4.28, 4.94, 14.63], [2.14, 6.18, 17.65], [2.14, 3.71, 19.36], [4.28, 4.94, 21.33], [2.14, 6.18, 23.3], [4.28, 7.42, 25.0], [4.28, 4.94, 28.03], [2.14, 6.18, 29.73], [2.13, 3.71, 31.71], [4.28, 4.94, 33.65], [2.18, 6.18, 35.41], [4.23, 4.8, 59.97], [-2.49, 4.45, 59.49], [-3.11, 6.22, 57.93], [4.24, 4.81, 56.36], [-2.49, 4.45, 55.88], [4.24, 4.81, 54.1], [-2.49, 4.45, 53.61], [-3.1, 6.22, 52.06], [4.24, 4.81, 50.5], [-2.49, 4.45, 50.01], [4.24, 4.81, 48.24], [-2.49, 4.45, 47.76], [-3.1, 6.22, 46.2], [4.24, 4.81, 44.64], [-2.49, 4.45, 44.15], [4.24, 4.81, 42.37], [-2.49, 4.45, 41.89], [-3.11, 6.22, 40.31], [4.23, 4.81, 38.76], [-2.49, 4.46, 38.27], [1.18, 3.75, 59.97], [3.01, 3.39, 59.49], [2.4, 5.16, 57.93], [1.18, 3.75, 56.36], [3.01, 3.39, 55.88], [1.18, 3.75, 54.1], [3.01, 3.4, 53.61], [2.4, 5.16, 52.06], [1.18, 3.75, 50.5], [3.01, 3.4, 50.01], [1.18, 3.75, 48.24], [3.01, 3.4, 47.76], [2.4, 5.16, 46.2], [1.18, 3.75, 44.64], [3.01, 3.4, 44.15], [1.18, 3.75, 42.37], [3.01, 3.4, 41.89], [2.41, 5.16, 40.31], [1.18, 3.74, 38.76], [3.01, 3.38, 38.24], [3.62, 1.63, 59.97], [5.46, 1.27, 59.49], [4.85, 3.04, 57.93], [3.62, 1.63, 56.36], [5.46, 1.27, 55.88], [3.62, 1.63, 54.1], [5.46, 1.28, 53.61], [4.85, 3.04, 52.06], [3.62, 1.63, 50.5], [5.46, 1.28, 50.01], [3.62, 1.63, 48.24], [5.46, 1.28, 47.76], [4.85, 3.04, 46.2], [3.62, 1.63, 44.64], [5.46, 1.28, 44.15], [3.62, 1.63, 42.37], [5.46, 1.28, 41.9], [4.84, 3.04, 40.32], [3.61, 1.61, 38.81], [5.44, 1.27, 38.29], [6.68, 2.69, 59.97], [-0.05, 2.33, 59.49], [-0.66, 4.1, 57.93], [6.68, 2.69, 56.36], [-0.05, 2.33, 55.88], [6.68, 2.69, 54.1], [-0.05, 2.34, 53.61], [-0.66, 4.1, 52.06], [6.68, 2.69, 50.5], [-0.05, 2.34, 50.01], [6.68, 2.69, 48.24], [-0.05, 2.34, 47.76], [-0.66, 4.1, 46.2], [6.68, 2.69, 44.64], [-0.05, 2.34, 44.15], [6.68, 2.69, 42.37], [-0.05, 2.34, 41.88], [-0.66, 4.09, 40.31], [6.68, 2.69, 38.77], [-0.05, 2.33, 38.21], [0.56, 0.57, 59.97], [2.4, 0.21, 59.49], [1.79, 1.98, 57.93], [0.56, 0.57, 56.36], [2.4, 0.22, 55.88], [0.57, 0.57, 54.1], [2.4, 0.22, 53.61], [1.79, 1.98, 52.06], [0.57, 0.57, 50.5], [2.4, 0.22, 50.01], [0.57, 0.57, 48.24], [2.4, 0.22, 47.76], [1.79, 1.98, 46.2], [0.57, 0.57, 44.64], [2.4, 0.22, 44.15], [0.57, 0.57, 42.37], [2.4, 0.22, 41.9], [1.78, 1.98, 40.3], [0.56, 0.56, 38.76], [2.4, 0.2, 38.27], [-1.27, 5.86, 59.97], [0.56, 5.51, 59.49], [-0.05, 7.28, 57.93], [-1.27, 5.87, 56.36], [0.57, 5.51, 55.88], [-1.27, 5.87, 54.1], [0.57, 5.51, 53.61], [-0.05, 7.28, 52.06], [-1.27, 5.87, 50.5], [0.57, 5.51, 50.01], [-1.27, 5.87, 48.24], [0.57, 5.51, 47.76], [-0.05, 7.28, 46.2], [-1.27, 5.87, 44.64], [0.57, 5.51, 44.15], [-1.27, 5.86, 42.37], [0.57, 5.51, 41.9], [-0.05, 7.28, 40.33], [-1.26, 5.86, 38.83], [0.57, 5.52, 38.29], [1.79, 6.92, 59.97], [3.62, 6.57, 59.49], [7.29, 0.92, 57.93], [1.79, 6.93, 56.36], [3.62, 6.57, 55.88], [1.79, 6.93, 54.1], [3.62, 6.57, 53.61], [7.3, 0.92, 52.06], [1.79, 6.93, 50.5], [3.62, 6.57, 50.01], [1.79, 6.93, 48.24], [3.62, 6.57, 47.76], [7.3, 0.92, 46.2], [1.79, 6.93, 44.64], [3.62, 6.57, 44.15], [1.79, 6.93, 42.37], [3.63, 6.57, 41.89], [7.3, 0.93, 40.3], [1.78, 6.94, 38.83], [3.6, 6.57, 38.25]], "largest_force_eV_per_A": 0.023}, "notes_on_the_results": {"warnings": ["Over the whole zone, and with spin–orbit coupling, HSE06 leaves Sb₂Te₃ next to no gap, so it has no band edges to line up."], "why_null": "Values of hse06_gap_eV, bare_ionisation_energy_eV, bare_electron_affinity_eV, valence_offset_eV, conduction_offset_eV, alignment and interface_dipole_eV that aren't known to be sound are left out."}, "run_times": ["structure search with the learned potential PET-MAD and D3 (200 atoms): 330 s on 16 vCPUs (AMD EPYC).", "r²SCAN+rVV10 potentials and edges of a bulk crystal in our DFT code, 2 runs (5 atoms): 4 to 5 s each on 16 vCPUs (AMD EPYC).", "HSE06 band edges of a bulk crystal in our DFT code, 2 runs (5 atoms): 6 to 10 s each on 16 vCPUs (AMD EPYC).", "r²SCAN+rVV10 relaxation of a slab in our DFT code, 3 runs (60 to 200 atoms): 29 to 638 s each on 16 vCPUs (AMD EPYC).", "r²SCAN+rVV10 single point of a slab in our DFT code, 3 runs (60 to 200 atoms): 141 to 1,185 s each on 16 vCPUs (AMD EPYC, Intel Xeon).", "HSE06 band edges of Sb₂Te₃, at listed points and over the zone, in our DFT code (5 atoms): 10 s on 16 vCPUs (AMD EPYC).", "HSE06 band edges of Sb₂Te₃ over the zone, without and with spin–orbit coupling, each started from r²SCAN, in our DFT code (5 atoms): 398 s on 16 vCPUs (Intel Xeon).", "HSE06 band edges of MgAl₂C₂, at listed points and over the zone, in our DFT code (5 atoms): 12 s on 16 vCPUs (Intel Xeon)."]}